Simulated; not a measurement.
{"property": "segregation of a dopant, solute or vacancy to a planar fault", "host": "Au", "host_structure": "fcc", "fault": "top of the slip by 1/6[1 1 -2] on (1 1 1)", "guest": "Ge on a site of Au", "series": ["Guests on sites of Au at the top of the slip by 1/6[1 1 -2] on (1 1 1) in fcc Au"], "definition": "A segregation energy is that of the cell with the guest at a site, less that with it at the reference, 10.8 Å from the fault's middle. A negative one means that the fault binds the guest. The crystal has slipped by 0.55 of the vector, where its energy is highest, so a negative one lowers the barrier to slip.", "method": "r²SCAN, with plane waves and PAW, in a fixed periodic cell of 108 sites, in which the faults lie 22 Å apart and the guest 10.1 Å from its images. The learned potential PET-MAD, which knows no charge, relaxed 15 starts, with the guest or its neighbours pushed off each site. r²SCAN relaxed every atom, from each ideal site, keeping each start's symmetry, with each atomic plane's centre held sideways. The plane waves faded out smoothly about a cutoff of 420 eV, with Gaussian smearing of 0.2 eV, and energies are taken to zero width. It was relaxed on 4×4×1 k-points, and its energy is on 6×6×2. The DFT code's search for lower electronic states ran on each final structure, on the coarser mesh, and included magnetic ones. PBEsol and RPBE repeated the main sites as single points on r²SCAN's structures, at 330 and 330 eV. The structures were scaled by 0.990 for PBEsol and 1.018 for RPBE, which brings the pure host to that functional's own volume. There is no spin–orbit coupling, and no vibration or temperature. Neighbours are listed out to 3.56 Å, or to 1.22 times the nearest one's distance if that is more.", "known_errors": "These segregation energies haven't been checked against measurements. Wider or longer cells, or denser k-meshes, moved the energies of ten substitutional solutes in nonmagnetic elemental metals by 0.005 eV (5%) on average, and at most by 0.02. Larger cells weren't tried in compounds. A search with three times the starts and no symmetry changed one of 13 cases drawn at random, none of them an interstitial, by over 0.01 eV. That was Ni in TiN, by 0.06, which can leave its site in several directions. A metal's expansion is an estimate, corrected by the finer mesh's stress and a guessed stiffness, and can differ by 0.05 Å from its relaxed structure's.", "segregation_energy_on_the_site_nearest_the_fault's_middle_eV": {"r2SCAN": -0.054, "PBEsol": -0.07, "RPBE": -0.039}, "agreement": "The methods agree on the sign. They span 0.031, or 57% of their mean size.", "sites": [{"height_ang": -1.23, "segregation_energy_eV": {"r2SCAN": -0.054, "PBEsol": -0.07, "RPBE": -0.039}, "r2SCAN": {"without_the_guest": {"neighbours_ang": "2 Au at 2.857, 6 Au at 2.916, 3 Au at 2.924, 1 Au at 3.462", "bader_charge_e": 0.0}, "neighbours_ang": "2 Au at 2.809, 1 Au at 2.890, 2 Au at 2.902, 2 Au at 2.916, 2 Au at 2.923, 2 Au at 2.928, 1 Au at 3.501", "move_off_the_site_ang": 0.01, "bader_charge_e": 0.5, "segregation_on_the_coarser_mesh_eV": -0.065}}, {"height_ang": -3.62, "segregation_energy_eV": {"r2SCAN": -0.009, "PBEsol": -0.026, "RPBE": -0.007}, "r2SCAN": {"without_the_guest": {"neighbours_ang": "9 Au at 2.916, 3 Au at 2.924", "bader_charge_e": 0.0}, "neighbours_ang": "2 Au at 2.901, 2 Au at 2.908, 3 Au at 2.915, 2 Au at 2.920, 3 Au at 2.927", "move_off_the_site_ang": 0.02, "bader_charge_e": 0.5, "segregation_on_the_coarser_mesh_eV": -0.017}}, {"height_ang": -6.0, "segregation_energy_eV": {"r2SCAN": 0.001}, "r2SCAN": {"without_the_guest": {"neighbours_ang": "12 Au at 2.916", "bader_charge_e": 0.0}, "neighbours_ang": "6 Au at 2.910, 6 Au at 2.917", "move_off_the_site_ang": 0.0, "bader_charge_e": 0.5, "segregation_on_the_coarser_mesh_eV": 0.0}}, {"height_ang": -8.38, "segregation_energy_eV": {"r2SCAN": 0.004}, "r2SCAN": {"without_the_guest": {"neighbours_ang": "12 Au at 2.916", "bader_charge_e": 0.0}, "neighbours_ang": "6 Au at 2.910, 6 Au at 2.917", "move_off_the_site_ang": 0.0, "bader_charge_e": 0.5, "segregation_on_the_coarser_mesh_eV": 0.01}}, {"height_ang": -10.76, "role": "the reference", "stands_at_eV": 0.0, "r2SCAN": {"without_the_guest": {"neighbours_ang": "12 Au at 2.917", "bader_charge_e": 0.0}, "neighbours_ang": "6 Au at 2.910, 6 Au at 2.917", "move_off_the_site_ang": 0.0, "bader_charge_e": 0.5}}], "change_in_the_fault's_energy_for_each_percent_of_those_sites_mJ_per_m2": {"about": "It's an estimate for dilute guests spread at random, with no segregation. One part sums the energies on the 6 atomic planes of Au nearest the fault, and is uncertain by about 0.7, from the reference alone. The other is from the fault's own stress, as each per cent changes the lattice by +0.015%, taken as alike along all axes.", "r2SCAN": -2.3, "its_parts": {"from_the_sites": -2.7, "from_the_lattice": 0.4}}, "relaxation_volume_at_the_reference_from_the_cell's_pressure_r2SCAN_ang3": 0.8, "clean_fault_r2SCAN": {"energy_mJ_per_m2": 76.1, "expansion_along_the_normal_ang": 0.09, "volume_for_each_site_ang3": 17.62}, "perfect_crystal_r2SCAN": {"space_group": "Fm-3m (225)", "unstrained_cell_to_which_the_indices_refer": {"a_ang": 4.124, "b_ang": 4.124, "c_ang": 4.124, "alpha": 90.0, "beta": 90.0, "gamma": 90.0}, "bulk_modulus_at_fixed_shape_and_sites_GPa": 154}, "structures_r2SCAN": {"about": "The atoms are those nearest the guest, in Å from it, with z along the fault's normal.", "cell_ang": [[8.749, -5.051, 0.0], [0.0, 10.103, 0.0], [0.802, 0.463, 21.524]], "at_a_height_of_-1.23_ang": ["Ge 0.000 0.000 0.000", "Au 0.802 -1.197 2.412", "Au -0.635 1.293 2.412", "Au -1.441 -0.832 -2.363", "Au -1.450 -2.514 0.010", "Au -2.902 0.001 0.010", "Au 1.464 2.522 0.003", "Au 2.916 0.007 0.003", "Au 1.474 -2.524 -0.011", "Au -1.449 2.539 -0.011", "Au 1.471 -0.832 -2.391", "Au 0.015 1.690 -2.391", "Au -2.131 -1.230 2.491", "Au 2.295 1.325 2.479", "Au 0.007 -3.358 -2.394", "Au -2.905 1.685 -2.394", "Au 2.925 1.689 -2.393", "Au -0.645 -3.738 2.454", "Au -3.559 1.310 2.454", "Au 3.728 -1.217 2.453", "Au 0.810 3.837 2.453", "Au -0.644 -0.372 4.836", "Au 2.265 -3.733 2.452", "Au -2.101 3.828 2.452", "Au 0.014 -5.041 -0.001", "Au -4.359 2.533 -0.001", "Au -4.367 -2.521 0.003", "Au -4.370 -0.841 -2.393", "Au -2.913 -3.364 -2.393", "Au 0.007 -1.675 -4.769"], "at_the_reference": ["Ge 0.000 0.000 0.000", "Au 1.455 2.520 0.001", "Au 2.910 0.000 0.001", "Au -1.455 -2.520 -0.001", "Au 1.455 -2.520 0.000", "Au -2.910 0.000 -0.001", "Au -1.455 2.520 0.000", "Au 0.000 -1.682 2.384", "Au 1.456 -0.841 -2.384", "Au -1.456 0.841 2.384", "Au 0.000 1.682 -2.384", "Au 1.456 0.841 2.385", "Au -1.456 -0.841 -2.385", "Au 0.000 -3.366 -2.386", "Au 2.915 -1.683 2.386", "Au -2.915 1.683 -2.386", "Au 0.000 3.366 2.386", "Au 2.915 1.683 -2.387", "Au -2.915 -1.683 2.387", "Au -4.375 -2.526 0.000", "Au 0.000 -5.051 0.000", "Au -4.375 2.526 0.000", "Au 1.457 -4.211 2.384", "Au 2.919 -3.367 -2.384", "Au -2.919 3.367 2.384", "Au -1.457 4.211 -2.384", "Au 2.919 3.368 2.384", "Au -4.376 -0.844 -2.384", "Au 4.376 0.844 2.384", "Au -2.919 -3.368 -2.384"]}, "run_times": ["r²SCAN relaxation of the perfect crystal, in the DFT code (1 atoms): 12 s on 8 vCPUs (AMD EPYC).", "r²SCAN single points of the perfect crystal, in the DFT code (9 atoms): 137 s on 8 vCPUs (AMD EPYC).", "r²SCAN relaxations and single points along a slip, in the DFT code, 2 runs (9 atoms): 99 to 1,285 s each on 16 vCPUs (AMD EPYC).", "a search of a guest's sites and forms on the learned potential PET-MAD (108 atoms): 49 s on 16 vCPUs (AMD EPYC).", "r²SCAN runs of the wide cell without a guest, in the DFT code, 2 runs (108 atoms): 77 to 742 s each on 16 vCPUs (AMD EPYC, Intel Xeon).", "r²SCAN relaxation and single point of a guest at one site, in the DFT code, 5 runs (108 atoms): 1,471 to 2,136 s each on 16 vCPUs (Intel Xeon, Intel Xeon 6975P-C).", "PBEsol search for the perfect crystal's volume, in the DFT code (1 atoms): 5 s on 8 vCPUs (AMD EPYC).", "PBEsol single points on r²SCAN's structures, in the DFT code, 3 runs (108 atoms): 617 to 1,237 s each on 16 vCPUs (Intel Xeon, Intel Xeon 6975P-C).", "RPBE search for the perfect crystal's volume, in the DFT code (1 atoms): 5 s on 8 vCPUs (AMD EPYC).", "RPBE single points on r²SCAN's structures, in the DFT code, 3 runs (108 atoms): 525 to 907 s each on 16 vCPUs (AMD EPYC 9755, Intel Xeon, Intel Xeon 6975P-C)."]}